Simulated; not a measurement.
{"reaction": "Rh(acac)(cod) + HI → Rh(cod)I + Hacac", "what": "Protolysis in the gas: the I of HI takes the place of acac on Rh, and that leaves with its H.", "abbreviations": {"Hacac": "acetylacetone (enol), C5H8O2", "acac": "acetylacetonate, C5H7O2", "cod": "1,5-cyclooctadiene, C8H12"}, "about": "One reaction of two uncharged molecules in the gas. The first is a precursor for atomic layer or chemical vapour deposition, a fragment of one or the product of its earlier exchanges, and the other a co-reactant, etchant, by-product or radical that it may meet. Such reactions run where doses overlap, and are only analogues of those on a surface. The reaction was listed by rule, so the same pair may react faster in another way, and its molecules may never have been made. Each is taken as a monomer, though some, such as BH3 and many of Al's, dimerise. Formulas show which atoms are joined, and no multiple bonds.", "method": {"program": "PySCF 2.15.1, in Gaussian basis sets with density fitting. Elements beyond Kr have scalar-relativistic core potentials, and lighter ones no relativity.", "search": "The learned potential OrbMol-v2 searched each molecule's shapes, conformers and spins. It sought the path from random guesses with the bonds half made, and by drawing the free molecules together, and followed each saddle down on both sides. Isomers of one complex are taken to interconvert freely.", "structures": "The lowest few forms of each molecule and the lowest path's saddles were relaxed in ωB97X-D3(BJ), in def2-TZVP with def2-SVP on C and H. So were that path's intermediates, and the reactants' complex and the deepest one where the potential binds them by over 34 kJ/mol, in one whole spin. That functional also gave the harmonic vibrations (by finite differences), the dipoles, the Mayer bond orders and the Hirshfeld charges, whose free atoms are spherical, spin-restricted Hartree–Fock ones.", "energies": "Single points on those structures in def2-TZVPD, with no counterpoise correction. ωB97M-V is the main method, and each molecule has the spin that is lowest in it. Open shells are unrestricted, and so is a singlet saddle, pair's complex or molecule with a partly filled d shell, where ωB97X-D3(BJ) finds that lower. Those states were tested for stability only in that functional, from which the others start. The d⁰ molecules of Cr, Ru and Os were tested too, unless a doubt says otherwise, but are taken as open shells only where all four functionals prefer that by 8 kJ/mol or more, since exact exchange favours it. Other singlet molecules are restricted and untested. r²SCAN has no exact exchange, and usually puts barriers too low. Spin–orbit coupling is left out, but for the levels of free O, OH and halogen atoms, which are from separate first-order PBE0 runs in our DFT code.", "thermal_terms": "Ideal gases at 1 bar, of rigid rotors with unscaled harmonic vibrations, each in one conformer. The entropy of modes under about 100 cm⁻¹ is damped by Grimme's formula. All the methods share these terms.", "rates": "Transition-state theory from the free reactants over each saddle, with Eckart's tunnelling. That is in series with their meeting, as hard spheres 5 Å across, and with the products' parting, by detailed balance with such a meeting (or for a single product, with its falling apart at kT/h). They're forward rates, in the limit of high pressure, with any complex in a steady state. An error of 10 kJ/mol changes one eightfold at 300 °C. The shared entropies' error can be tenfold too, and isn't in the spread."}, "known_errors": ["Against measurements on small molecules, ωB97M-V missed three of our five marks. Its reaction enthalpies are off by 7 kJ/mol on average (8%) in 27 cases with no transition metal, which passed, and by 20 (24%) in 14 with one, which missed. Its 16 rates of abstraction are off threefold on average, which passed. Its 12 other rates are off twentyfold, and their changes between like cases by 106%, which missed. The worst are its only two of transition metals: Ti(NMe2)4 with NH3 is ten million times too slow, for no known reason, and Fe(CO)4 with H2, which changes spin, 20,000 times too fast. Its 20 activation energies are off by 7 kJ/mol (42%), which missed. In that order CCSD(T), which lacks that Ti case, is off by 6%, 16%, elevenfold, eightfold and 21%. Four more cases have no calculated rate. Nearly all the rates are of silanes and germanes, and none is of Mo, W, Ru, Rh or Ir, nor of an exchange between centres, a silylation, an addition to an oxo or a transfer of O.", "In 47 random cases with a rate, most of them small, a separate search from other random starts gave one over ten times higher in 1 (2%), by 300,000 times, and over ten times lower in 2.", "DFT refines only the potential's lowest saddle for a stage, unless that fails. "], "molecules": {"Rh(acac)(cod)": {"spin": "singlet", "reacting_bonds": ["Rh–O 2.05 Å, order 0.35; summed over that group's 2 donor atoms, 0.70"], "charges_e": ["Rh +0.34"], "dipole_D": 0.47, "symmetry_number": 2}, "HI": {"spin": "singlet", "reacting_bonds": ["H–I 1.61 Å, order 0.99"], "dipole_D": 0.51, "symmetry_number": 1}, "Rh(cod)I": {"spin": "singlet", "reacting_bonds": ["Rh–I 2.56 Å, order 0.90"], "charges_e": ["Rh +0.31"], "dipole_D": 6.06, "symmetry_number": 1}, "Hacac": {"spin": "singlet", "reacting_bonds": ["H–O 1.01 Å, order 0.86"], "dipole_D": 3.23, "symmetry_number": 1}}, "reaction_enthalpy_at_298_K_kJ_mol": {"ωB97M-V": 28.2, "PW6B95-D3(BJ)": 16.4, "PBE0-D3(BJ)": 10.2, "r²SCAN-D4": 28.3, "range": "18.1 kJ/mol, 87% of their mean size", "signs": "agree"}, "of_which_zero_point_kJ_mol": 11.9, "reaction_entropy_at_298_K_J_mol_K": 54.3, "ωB97M-V_reaction_free_energy_at_1_bar_kJ_mol": {"100 °C": 7.8, "200 °C": 2.3, "300 °C": -3.1, "400 °C": -8.3}, "paths": [{"whole_spin": "singlet", "tries": 176, "path": "The lowest found. A lower one may exist.", "stages": [{"saddle_between": "the reactants' complex and the products' complex, by descents in DFT", "imaginary_mode_cm-1": "30i", "enthalpy_over_the_free_reactants_at_298_K_kJ_mol": {"ωB97M-V": 3.5, "PW6B95-D3(BJ)": 7.0, "PBE0-D3(BJ)": -2.4, "r²SCAN-D4": 3.0, "range": "9.4 kJ/mol, of values near zero", "signs": "differ"}, "of_which_zero_point_kJ_mol": 5.5, "entropy_at_298_K_J_mol_K": -158.5, "parting": ["Rh–O 2.09 Å, order 0.28; summed over that group's 2 donor atoms, 0.54", "H–I 1.98 Å, order 0.51"], "forming": ["Rh–I 3.63 Å, order 0.14", "H–O 1.13 Å, order 0.51"], "charge_on_the_first_reactants_atoms_e": 0.35, "structure_Å": "Rh 0.00 0.00 0.00; C 1.95 -0.19 -3.91; H 1.52 0.14 -4.87; H 2.38 -1.19 -4.07; H 2.74 0.50 -3.59; C 0.89 -0.29 -2.84; O 1.16 0.17 -1.72; C -0.35 -0.95 -3.22; H -0.47 -1.15 -4.29; C -1.32 -1.43 -2.40; C -2.48 -2.23 -2.91; H -3.42 -1.79 -2.53; H -2.51 -2.28 -4.01; H -2.40 -3.25 -2.50; O -1.29 -1.34 -1.06; C -1.46 0.46 1.46; H -2.42 0.34 0.95; C -0.78 -0.71 1.81; H -1.26 -1.66 1.58; C 0.34 -0.82 2.83; H -0.06 -0.84 3.85; H 0.82 -1.80 2.66; C 1.40 0.29 2.67; H 1.15 1.17 3.29; H 2.37 -0.07 3.03; C 1.54 0.73 1.21; H 2.47 0.42 0.71; C 0.83 1.80 0.64; H 1.28 2.26 -0.25; C -0.20 2.66 1.34; H -0.72 3.24 0.57; H 0.30 3.39 2.00; C -1.22 1.81 2.12; H -2.17 2.36 2.19; H -0.89 1.65 3.16; I 0.63 -3.57 -0.19; H -0.76 -2.25 -0.69"}], "lowest_complexes_found": [{"what": "the products' complex", "enthalpy_over_the_free_reactants_at_298_K_kJ_mol": {"ωB97M-V": -70.5, "PW6B95-D3(BJ)": -72.8, "PBE0-D3(BJ)": -79.2, "r²SCAN-D4": -67.1, "range": "12.1 kJ/mol, 17% of their mean size", "signs": "agree"}, "entropy_at_298_K_J_mol_K": -137.0, "parting": ["Rh–O 2.14 Å, order 0.17", "H–I 4.25 Å, order 0.00"], "forming": ["Rh–I 2.63 Å, order 0.78", "H–O 1.00 Å, order 0.90"], "charge_on_the_first_reactants_atoms_e": 0.22}, {"what": "the reactants' complex", "enthalpy_over_the_free_reactants_at_298_K_kJ_mol": {"ωB97M-V": -32.2, "PW6B95-D3(BJ)": -38.2, "PBE0-D3(BJ)": -46.6, "r²SCAN-D4": -54.9, "range": "22.7 kJ/mol, 53% of their mean size", "signs": "agree"}, "entropy_at_298_K_J_mol_K": -140.9, "parting": ["Rh–O 2.04 Å, order 0.40; summed over that group's 2 donor atoms, 0.81", "H–I 1.68 Å, order 0.81"], "forming": ["Rh–I 3.60 Å, order 0.16", "H–O 2.62 Å, order 0.00"], "other_bonds_between_the_two": ["Rh–H 1.95 Å, order 0.14"], "charge_on_the_first_reactants_atoms_e": 0.12}]}], "rates": {"°C": [100, 200, 300, 400], "log10_rate_constant_cm3_per_molecule_and_s": {"ωB97M-V": [-15.2, -15.0, -14.8, -14.7], "PW6B95-D3(BJ)": [-15.7, -15.4, -15.2, -15.0], "PBE0-D3(BJ)": [-14.4, -14.4, -14.3, -14.2], "r²SCAN-D4": [-15.2, -15.0, -14.8, -14.7], "range": [1.3, 1.0, 0.9, 0.8]}, "ωB97M-V_log10_chance_per_collision": [-5.6, -5.4, -5.3, -5.2], "ωB97M-V_limited_at_300_°C_by": "a saddle", "ωB97M-V_tunnelling_factor_at_the_highest_saddle": [1.0, 1.0, 1.0, 1.0]}, "run_times": ["search over shapes, conformers and spins, with the learned potential OrbMol-v2 (35 atoms): 163 s on 16 vCPUs (AMD EPYC).", "ωB97X-D3(BJ) relaxations and vibrations, and single points in four functionals, in PySCF (35 atoms): 6,096 s on 16 vCPUs (AMD EPYC).", "search over shapes, conformers and spins, with the learned potential OrbMol-v2, 3 runs (2 to 22 atoms): 7 to 67 s each on 4 vCPUs (AMD EPYC, Intel Xeon).", "ωB97X-D3(BJ) relaxations and vibrations, and single points in four functionals, in PySCF (2 atoms): 11 s on 4 vCPUs (AMD EPYC).", "ωB97X-D3(BJ) relaxations and vibrations, and single points in four functionals, in PySCF, 2 runs (15 to 22 atoms): 399 to 3,278 s each on 8 vCPUs (AMD EPYC).", "search for a reaction's path, with the learned potential OrbMol-v2, 2 runs (37 atoms): 2,031 to 2,259 s each on 16 vCPUs (AMD EPYC).", "ωB97X-D3(BJ) saddle search and vibrations, and single points in four functionals, in PySCF (37 atoms): 14,737 s on 32 vCPUs (Intel Xeon).", "ωB97X-D3(BJ) relaxation of a complex, its vibrations, and single points in four functionals, in PySCF, 2 runs (37 atoms): 7,033 to 8,893 s each on 32 vCPUs (AMD EPYC, Intel Xeon)."]}